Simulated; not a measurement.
{"series": "Wet etching by ClO⁻, as an oxidant, with 3 further water molecules: MH with three M′H₃ groups, one of which leaves", "what_changes": "the elements M and M′", "about": "These values are gathered from the members' own records, and the series may have further members that aren't given here. A pair of members is compared in the methods that have both. The methods disagree on it if two put it in opposite orders, each by more than any stated margin, and it's otherwise too close to tell if one is within that margin. Signs are counted likewise. A percentage is null where the mean size is within the margin. Agreement between methods doesn't show that they're right.", "quantities": [{"quantity": "the free-energy barrier at 25 °C, in kJ/mol, as the largest rise from the separate reactants, their complex or an intermediate", "methods_and_checks": ["Each cluster is a free molecule, whose name gives the bond that breaks after a dash, or as atoms 1 and 2 of its SMILES, and one step's rate isn't a film's etch rate. The functionals' values are def2-TZVPD single points by PySCF 2.15.1, in SMD water unless another continuum is named, on B3LYP-D4's structures, which a learned potential proposed, and with B3LYP-D4's vibrations. Any CCSD(T) is Psi4 1.11's DLPNO, with MP2's correction to the basis limit and ωB97M-V's solvation. The separate reactants are the cluster alone, and the etchant with its waters, each at 1 mol/L but for water, which is pure. Every method's barrier is along the path whose top is the lowest found by ωB97M-V, though it may start from a minimum beside that path, and every method's highest free energy is on that same path, which needn't be the lowest by the other methods. These calculations missed their check against measurements. ωB97M-V's barriers are 13 kJ/mol (17%) off on average for molecules in water, and order 49 of 53 clearly different pairs rightly, but its differences are about as far off as the measured ones are large. Against films' etch rates it's 27 kJ/mol (30%) off for Si, Ge and their compounds, and 44 (54%) too low for metals' oxides. It orders only 24 of 35 clear pairs of films rightly, and wrongly makes nitride faster than silica in dilute HF, and Ge slower than Si in H₂O₂.", "The products' complex is the lowest oxidised form that was found, which may lie further steps beyond the last saddle.", "The search sought only the transfer of the oxidant's O, and not of its Cl, which may be much faster."], "members": [{"member": "SiH(SiH₃)₂–SiH₃", "note": "Oxidation in one step. Its record lists a doubt.", "ωB97M-V": 55.6, "PBE0-D3(BJ)": 52.1, "r²SCAN-D4": 37.8, "LC-ωPBE-D3(BJ)": 77.2, "CCSD(T)": 56.3, "ωB97M-V in C-PCM": 57.0}, {"member": "SiH(GeH₃)₂–GeH₃", "note": "Oxidation in several steps.", "ωB97M-V": 65.6, "PBE0-D3(BJ)": 58.1, "r²SCAN-D4": 45.5, "LC-ωPBE-D3(BJ)": 90.6, "ωB97M-V in C-PCM": 58.8}, {"member": "GeH(SiH₃)₂–SiH₃", "note": "Oxidation in several steps.", "ωB97M-V": 51.5, "PBE0-D3(BJ)": 46.2, "r²SCAN-D4": 39.8, "LC-ωPBE-D3(BJ)": 70.9, "ωB97M-V in C-PCM": 50.8}, {"member": "GeH(GeH₃)₂–GeH₃", "note": "Oxidation in one step.", "ωB97M-V": 123.2, "PBE0-D3(BJ)": 110.1, "r²SCAN-D4": 86.9, "LC-ωPBE-D3(BJ)": 150.4, "ωB97M-V in C-PCM": 117.7}], "agreement": {"margin": 4.0, "all methods": {"on_each_member's_sign": {"agree": 4, "disagree": 0}, "on_each_pair's_order": {"agree": 4, "disagree": 0, "too_close_to_tell": 2}}, "PBE0-D3(BJ) against ωB97M-V": {"on_each_member's_sign": {"agree": 4, "disagree": 0}, "on_each_pair's_order": {"agree": 6, "disagree": 0}, "mean_difference": -7.35, "mean_absolute_difference_as_percent_of_the_mean_size": 9.9, "mean_absolute_difference_in_changes_between_members_as_percent_of_their_mean_size": 13.8}, "r²SCAN-D4 against ωB97M-V": {"on_each_member's_sign": {"agree": 4, "disagree": 0}, "on_each_pair's_order": {"agree": 5, "disagree": 0, "too_close_to_tell": 1}, "mean_difference": -21.5, "mean_absolute_difference_as_percent_of_the_mean_size": 29.0, "mean_absolute_difference_in_changes_between_members_as_percent_of_their_mean_size": 33.8}, "LC-ωPBE-D3(BJ) against ωB97M-V": {"on_each_member's_sign": {"agree": 4, "disagree": 0}, "on_each_pair's_order": {"agree": 6, "disagree": 0}, "mean_difference": 23.3, "mean_absolute_difference_as_percent_of_the_mean_size": 31.5, "mean_absolute_difference_in_changes_between_members_as_percent_of_their_mean_size": 11.9}, "ωB97M-V in C-PCM against ωB97M-V": {"on_each_member's_sign": {"agree": 4, "disagree": 0}, "on_each_pair's_order": {"agree": 5, "disagree": 0, "too_close_to_tell": 1}, "mean_difference": -2.9, "mean_absolute_difference_as_percent_of_the_mean_size": 4.9, "mean_absolute_difference_in_changes_between_members_as_percent_of_their_mean_size": 13.1}}}, {"quantity": "the path's highest free energy above the separate reactants at 25 °C, in kJ/mol", "methods_and_checks": ["Each cluster is a free molecule, whose name gives the bond that breaks after a dash, or as atoms 1 and 2 of its SMILES, and one step's rate isn't a film's etch rate. The functionals' values are def2-TZVPD single points by PySCF 2.15.1, in SMD water unless another continuum is named, on B3LYP-D4's structures, which a learned potential proposed, and with B3LYP-D4's vibrations. Any CCSD(T) is Psi4 1.11's DLPNO, with MP2's correction to the basis limit and ωB97M-V's solvation. The separate reactants are the cluster alone, and the etchant with its waters, each at 1 mol/L but for water, which is pure. Every method's barrier is along the path whose top is the lowest found by ωB97M-V, though it may start from a minimum beside that path, and every method's highest free energy is on that same path, which needn't be the lowest by the other methods. These calculations missed their check against measurements. ωB97M-V's barriers are 13 kJ/mol (17%) off on average for molecules in water, and order 49 of 53 clearly different pairs rightly, but its differences are about as far off as the measured ones are large. Against films' etch rates it's 27 kJ/mol (30%) off for Si, Ge and their compounds, and 44 (54%) too low for metals' oxides. It orders only 24 of 35 clear pairs of films rightly, and wrongly makes nitride faster than silica in dilute HF, and Ge slower than Si in H₂O₂.", "The products' complex is the lowest oxidised form that was found, which may lie further steps beyond the last saddle.", "The search sought only the transfer of the oxidant's O, and not of its Cl, which may be much faster."], "members": [{"member": "SiH(SiH₃)₂–SiH₃", "ωB97M-V": 55.6, "PBE0-D3(BJ)": 52.1, "r²SCAN-D4": 37.8, "LC-ωPBE-D3(BJ)": 77.2, "CCSD(T)": 56.3, "ωB97M-V in C-PCM": 57.0}, {"member": "SiH(GeH₃)₂–GeH₃", "ωB97M-V": 65.6, "PBE0-D3(BJ)": 58.1, "r²SCAN-D4": 45.5, "LC-ωPBE-D3(BJ)": 90.6, "ωB97M-V in C-PCM": 58.8}, {"member": "GeH(SiH₃)₂–SiH₃", "ωB97M-V": 51.5, "PBE0-D3(BJ)": 46.2, "r²SCAN-D4": 39.8, "LC-ωPBE-D3(BJ)": 70.9, "ωB97M-V in C-PCM": 50.8}, {"member": "GeH(GeH₃)₂–GeH₃", "ωB97M-V": 123.2, "PBE0-D3(BJ)": 110.1, "r²SCAN-D4": 86.9, "LC-ωPBE-D3(BJ)": 150.4, "ωB97M-V in C-PCM": 117.7}], "agreement": {"margin": 4.0, "all methods": {"on_each_member's_sign": {"agree": 4, "disagree": 0}, "on_each_pair's_order": {"agree": 4, "disagree": 0, "too_close_to_tell": 2}}, "PBE0-D3(BJ) against ωB97M-V": {"on_each_member's_sign": {"agree": 4, "disagree": 0}, "on_each_pair's_order": {"agree": 6, "disagree": 0}, "mean_difference": -7.35, "mean_absolute_difference_as_percent_of_the_mean_size": 9.9, "mean_absolute_difference_in_changes_between_members_as_percent_of_their_mean_size": 13.8}, "r²SCAN-D4 against ωB97M-V": {"on_each_member's_sign": {"agree": 4, "disagree": 0}, "on_each_pair's_order": {"agree": 5, "disagree": 0, "too_close_to_tell": 1}, "mean_difference": -21.5, "mean_absolute_difference_as_percent_of_the_mean_size": 29.0, "mean_absolute_difference_in_changes_between_members_as_percent_of_their_mean_size": 33.8}, "LC-ωPBE-D3(BJ) against ωB97M-V": {"on_each_member's_sign": {"agree": 4, "disagree": 0}, "on_each_pair's_order": {"agree": 6, "disagree": 0}, "mean_difference": 23.3, "mean_absolute_difference_as_percent_of_the_mean_size": 31.5, "mean_absolute_difference_in_changes_between_members_as_percent_of_their_mean_size": 11.9}, "ωB97M-V in C-PCM against ωB97M-V": {"on_each_member's_sign": {"agree": 4, "disagree": 0}, "on_each_pair's_order": {"agree": 5, "disagree": 0, "too_close_to_tell": 1}, "mean_difference": -2.9, "mean_absolute_difference_as_percent_of_the_mean_size": 4.9, "mean_absolute_difference_in_changes_between_members_as_percent_of_their_mean_size": 13.1}}}]}